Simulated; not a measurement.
{"formula": "Ti4PdSi", "space_group": "P4/mcc", "property": "magnetic ground state among collinear orders", "method": {"name": "r²SCAN", "program": "dft", "known_error": "On metals with no moment on V to Ni or in an f shell in our tests, it told rightly whether a magnet has a net moment or is an antiferromagnet in 4 of 7, gave moments to 7 of 18 that have no magnetic order, and made weak magnets' moments several times too large. Its competing phases and elements may have used any of our builds. Put on one zero, their energies agreed within 0.13 meV per atom in nine of ten, but about one magnetic run in fifty ended in another state."}, "notes": ["The moments are spins alone, and a site's is that within a sphere whose radius is about 0.4 of its atom's shortest bond.", "r²SCAN can give a metal moments that are too large, or that the real one lacks, and can choose the wrong order."], "caution": "Some of these results are doubtful; see the notes after them.", "values": {"magnetic_order": "antiferromagnetic", "kind_of_order_is_decided_in_this_method": true, "net_moment_μB_per_formula_unit": 0.0, "site_moments_μB": {"Ti": [0.6, -0.6]}, "list_of_orders": [{"order": "the ground state's order (spins opposed in none of the Ti–Ti pairs at 2.70 Å and all at 3.13 Å)", "energy_meV_per_magnetic_atom": -21}, {"order": "spins opposed in all of the Ti–Ti pairs at 2.70 Å and all at 3.13 Å (0.3 μB on Ti)", "energy_meV_per_magnetic_atom": -8.2}, {"order": "spins opposed in all of the Ti–Ti pairs at 2.70 Å and none at 3.13 Å (0.2 μB on Ti)", "energy_meV_per_magnetic_atom": -1.4}, {"order": "parallel spins (0.1 μB on Ti)", "energy_meV_per_magnetic_atom": 0}]}, "structure": {"cell": {"a": 6.193, "c": 5.09}, "sites": [["Ti", "8m", 0.1613, 0.3499, 0], ["Pd", "2a", 0, 0, 0.25], ["Si", "2c", 0.5, 0.5, 0.25]], "relaxed_in": "r²SCAN", "starting_structure": "a guess, made by putting other elements into a known structure and scaling its cell"}, "ground_state": {"method": "r²SCAN", "program": "dft", "energy_above_hull_meV_per_atom": 90}, "notes_on_the_results": {"notes": ["By their coarse meshes of k-points, the list's energies can be several meV off.", "Spins are parallel out to 3.03 Å, and opposed in all of the Ti–Ti pairs at 3.15 Å and in all at 3.24 Å.", "This is the lowest state found from 11 collinear starts. The list's distances and energies, per Ti, are from rougher runs with fewer k-points, on the structure relaxed from parallel spins. With the two compared states relaxed and with the full k-points, this state lies 23 meV per Ti below parallel spins. The list leaves out the state without moments, which lies at +0.5."]}}